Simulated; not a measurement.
{"material": "P-4m2 CdZnTe₂(100) [zincblende (110)] on P6₃mc BeO(10-10)", "family": "junctions of semiconductors and insulators", "design": {"substrate": "BeO", "film": "CdZnTe2", "fit": 1}, "method": "One abrupt interface between two stoichiometric slabs in vacuum, at 0 K, with the film strained to the substrate. Indices are on the axes of each space group's standard setting. Each crystal was relaxed beforehand in r²SCAN+rVV10 in VASP. The learned potential PET-MAD ranked its faces and endings, and with D3 chose the arrangement, and but for magnetic metals and some other magnets set the film's thinning and inner displacements and each slab's far face, which DFT holds as they are. r²SCAN+rVV10 in our DFT code (PAW, 480 eV, dipole correction) relaxed up to 6 Å on each side of the interface, and the same atoms of each slab alone, for up to three pairs of endings. The values are those of the pair with the highest work of separation less the cost of its two cuts, which is the potential's less what the bare slabs gain in DFT. Band edges are those of the unstrained bulk crystals in HSE06, plus any spin–orbit shift from r²SCAN in VASP, lined up by the atoms' potentials in each slab's middle, and followed to the interface along any field there.", "check_against_measurements": {"summary": "The valence offsets were compared with published measurements on 103 pairs, whatever face was measured, and the conduction offsets on 40, many of them derived from measured gaps. They were 0.91 and 0.93 eV off (root mean square). Half of the valence offsets were within 0.38 eV, but 19 missed by over 1 eV, and the worst by 3.9 eV. Sorted afterwards, those with a face that is said to be made neutral by a partly filled plane, or with a warning of a field, did no better than predicting no change, and those with a gap of over 6 eV were about 1.2 eV off. The work and the dipole are unchecked. About a fifth of the library was added after this comparison: most of its magnets, ordered alloys and semimetals, every crystal of over 24 atoms, and those with Pr, Nd or a noble gas.", "properties": {"valence offset": {"bar": "missed, with a mean error in a change of 0.92 eV, against a bar of 0.35 and 1.76 for predicting no change", "least_change_taken_as_resolved": "0.95 eV"}, "conduction offset": {"bar": "missed, with a mean error in a change of 0.70 eV, against a bar of 0.35 and 1.42 for predicting no change", "least_change_taken_as_resolved": "0.95 eV"}}}, "warnings": ["Under this face, CdZnTe₂'s ordered cell has planes with unlike shares of Cd and Zn, where a random alloy's are alike. So its bare levels and the values belong to this ordering and ending, and needn't be the alloy's.", "CdZnTe₂ is a small ordered cell, which stands for a crystal whose mixed atoms are usually disordered. Its gap and band edges may differ from a random one's by a few tenths of an eV.", "Nothing tests how far the two crystals would react in time, or whether this interface could be grown. Other faces, endings or oxygen contents can give very different values."], "substrate": {"formula": "BeO", "space_group": "P6_3mc", "lattice_lengths_A": [2.689, 2.689, 4.366], "face": "(10-10)", "cells_in_the_ending": 1, "outer_planes_before_relaxing": "BeO, BeO at 0.8 Å, BeO at 2.3 Å", "on_the_relaxed_bare_face": "each element's outermost atom lies at a depth of 0.0 Å for O and 0.2 Å for Be", "hse06_gap_eV": 9.59, "r2scan_rvv10_gap_without_spin_orbit_coupling_eV": 8.51, "spin_orbit_coupling_included": false, "bare_ionisation_energy_eV": 8.47, "bare_electron_affinity_eV": -1.12}, "film": {"formula": "CdZnTe2", "space_group": "P-4m2", "lattice_lengths_A": [4.431, 4.431, 6.381], "face": "(100)", "cells_in_the_ending": 1, "outer_planes_before_relaxing": "CdTe, ZnTe at 2.2 Å", "on_the_relaxed_bare_face": "each element's outermost atom lies at a depth of 0.0 Å for Te, 0.7 Å for Cd and 2.3 Å for Zn", "note": "The lattice lengths are the unstrained crystal's, and the bare levels the strained film's.", "hse06_gap_eV": 1.53, "r2scan_rvv10_gap_without_spin_orbit_coupling_eV": 1.36, "spin_orbit_coupling_included": true, "bare_ionisation_energy_eV": 5.28, "bare_electron_affinity_eV": 3.75}, "fit": "3 cells of CdZnTe₂(100) on 7 of BeO(10-10), with [010] along [0001], in 82.2 Å² and 256 atoms; the film is strained by −1.5% and −1.7% in the plane and +1.5% along its normal", "values": {"valence_offset_eV": 3.49, "conduction_offset_eV": -4.58, "work_of_separation_J_per_m2": 0.5, "shortest_distance_across_A": 2.41, "interface_dipole_eV": 0.29, "alignment": "straddling (type I), with the lower conduction edge in CdZnTe₂ and the higher valence edge in CdZnTe₂"}, "standard_errors": {}, "definitions": {"valence_offset_eV": "The film's valence edge less the substrate's.", "conduction_offset_eV": "The film's conduction edge less the substrate's.", "work_of_separation_J_per_m2": "The energy to part the interface into two relaxed slabs, with the film still strained.", "shortest_distance_across_A": "The shortest distance between an atom of the substrate and one of the film.", "interface_dipole_eV": "How far joining raises the film's levels against the substrate's, from where a common vacuum level puts them."}, "search": ["the learned potential PET-MAD, with D3's dispersion, relaxed 32 placings of 2 pairs of endings, and has a work of separation of 0.60 J/m² for this one", "BeO ends, before relaxing and in one cell of its face, in BeO, BeO at 0.8 Å, BeO at 2.3 Å", "CdZnTe₂ ends, before relaxing and in one cell of its face, in CdTe, ZnTe at 2.2 Å", "CdZnTe₂'s indices are on its ordered cell's axes, and its (100) is the (110) face of its parent zincblende"], "other_endings": ["in the same DFT with CdZnTe₂ ending in ZnTe, CdTe at 2.2 Å, which ranks 0.11 J/m² behind: valence offset +3.69 eV, conduction offset −4.38 eV, dipole +0.61 eV and work of separation 0.40 J/m², with a bare ionisation energy of 5.40 eV for CdZnTe₂ and Zn–O nearest across (its joined cell's furthest atom, of Zn, moved 0.58 Å)"], "bonding": "shortest distance across 2.41 Å (Cd–O, the film's atom first); contacts within 1.17 times their covalent radii and 0.7 Å of both atoms' shortest: Cd–O 2.4 per nm² at 2.41–2.44 Å, Te–Be 2.4 per nm² at 2.60–2.62 Å", "structure": {"cell_A": [[0.0, 4.366, 0.0], [-18.821, 0.0, 0.0], [0.0, 0.0, 51.2]], "symbols": "Be O Be O Be O Be O Be O Be O Be O Be O Be O Be O Be O Be O Be O Be O Be O Be O Be O Be O Be O Be O Be O Be O Be O Be O Be O Be O Be O Be O Be O Be O Be O Be O Be O Be O Be O Be O Be O Be O Be O Be O Be O Be O Be O Be O Be O Be O Be O Be O Be O Be O Be O Be O Be O Be O Be O Be O Be O Be O Be O Be O Be O Be O Be O Be O Be O Be O Be O Be O Be O Be O Be O Be O Be O Be O Be O Be O Be O Be O Be O Be O Be O Be O Be O Be O Be O Be O Be O Be O Be O Be O Be O Be O Be O Be O Be O Be O Be O Be O Zn Te Cd Te Zn Te Cd Te Zn Te Cd Te Zn Te Cd Te Zn Te Cd Te Zn Te Cd Te Zn Te Cd Te Zn Te Cd Te Zn Te Cd Te Zn Te Cd Te Zn Te Cd Te Zn Te Cd Te Zn Te Cd Te Zn Te Cd Te Zn Te Cd Te", "substrate_atoms": 196, "positions_from_the_learned_potential_A": [[-13.44, 4.23, 7.12], [-13.44, 2.74, 6.89], [-14.79, 2.2, 7.53], [-14.79, 0.54, 7.59], [-14.79, 4.35, 9.22], [-14.79, 2.72, 9.19], [-13.44, 2.19, 9.94], [-13.44, 0.54, 9.94], [-13.44, 4.37, 11.5], [-13.44, 2.72, 11.5], [-14.79, 2.18, 12.28], [-14.79, 0.53, 12.28], [-14.79, 4.37, 13.83], [-14.79, 2.72, 13.83], [-13.44, 2.18, 14.6], [-13.44, 0.53, 14.6], [-13.44, 4.37, 16.16], [-13.44, 2.72, 16.16], [-14.79, 2.18, 16.93], [-14.79, 0.53, 16.93], [-14.79, 0.01, 18.48], [-14.79, 2.72, 18.48], [-16.14, 2.17, 19.21], [-16.13, 0.54, 19.24], [-13.41, 0.02, 20.85], [-13.44, 2.73, 20.84], [-14.79, 2.08, 21.29], [-14.77, 0.56, 21.54], [-10.76, 4.23, 7.12], [-10.76, 2.74, 6.89], [-12.1, 2.2, 7.53], [-12.1, 0.54, 7.59], [-12.1, 4.35, 9.22], [-12.1, 2.72, 9.19], [-10.76, 2.19, 9.94], [-10.75, 0.54, 9.94], [-10.75, 4.37, 11.5], [-10.75, 2.72, 11.5], [-12.1, 2.18, 12.28], [-12.1, 0.53, 12.28], [-12.1, 4.37, 13.83], [-12.1, 2.72, 13.83], [-10.75, 2.18, 14.6], [-10.75, 0.53, 14.6], [-10.75, 4.37, 16.16], [-10.75, 2.72, 16.16], [-12.1, 2.18, 16.93], [-12.1, 0.53, 16.93], [-12.09, 0.01, 18.48], [-12.1, 2.72, 18.49], [-13.44, 2.17, 19.19], [-13.44, 0.54, 19.25], [-10.76, 0.01, 20.88], [-10.77, 2.73, 20.81], [-12.09, 2.05, 21.31], [-12.11, 0.57, 21.54], [-8.07, 4.23, 7.12], [-8.07, 2.74, 6.89], [-9.41, 2.2, 7.53], [-9.41, 0.54, 7.59], [-9.41, 4.35, 9.22], [-9.41, 2.72, 9.19], [-8.07, 2.19, 9.94], [-8.07, 0.54, 9.94], [-8.07, 4.37, 11.5], [-8.07, 2.72, 11.5], [-9.41, 2.18, 12.28], [-9.41, 0.53, 12.28], [-9.41, 4.37, 13.83], [-9.41, 2.72, 13.83], [-8.07, 2.18, 14.6], [-8.07, 0.53, 14.6], [-8.07, 4.37, 16.16], [-8.07, 2.72, 16.16], [-9.41, 2.18, 16.93], [-9.41, 0.53, 16.93], [-9.42, 0.01, 18.48], [-9.41, 2.72, 18.48], [-10.75, 2.17, 19.22], [-10.76, 0.54, 19.24], [-8.1, 0.01, 20.81], [-8.07, 2.72, 20.83], [-9.45, 2.1, 21.48], [-9.4, 0.56, 21.48], [-5.38, 4.23, 7.12], [-5.38, 2.74, 6.89], [-6.72, 2.2, 7.53], [-6.72, 0.54, 7.59], [-6.72, 4.35, 9.22], [-6.72, 2.72, 9.19], [-5.38, 2.19, 9.94], [-5.38, 0.54, 9.94], [-5.38, 4.37, 11.5], [-5.38, 2.72, 11.5], [-6.72, 2.18, 12.28], [-6.72, 0.53, 12.28], [-6.72, 4.37, 13.83], [-6.72, 2.72, 13.83], [-5.38, 2.18, 14.6], [-5.38, 0.53, 14.6], [-5.38, 4.37, 16.16], [-5.38, 2.72, 16.16], [-6.72, 2.18, 16.93], [-6.72, 0.53, 16.93], [-6.72, 0.0, 18.48], [-6.72, 2.72, 18.5], [-8.08, 2.17, 19.21], [-8.06, 0.54, 19.24], [-5.37, 0.01, 20.9], [-5.38, 2.72, 20.86], [-6.73, 2.06, 21.28], [-6.76, 0.57, 21.62], [-2.69, 4.23, 7.12], [-2.69, 2.74, 6.89], [-4.03, 2.2, 7.53], [-4.04, 0.54, 7.59], [-4.03, 4.35, 9.22], [-4.03, 2.72, 9.19], [-2.69, 2.19, 9.94], [-2.69, 0.54, 9.94], [-2.69, 4.37, 11.5], [-2.69, 2.72, 11.5], [-4.03, 2.18, 12.28], [-4.03, 0.53, 12.28], [-4.03, 4.37, 13.83], [-4.03, 2.72, 13.83], [-2.69, 2.18, 14.6], [-2.69, 0.53, 14.6], [-2.69, 4.37, 16.16], [-2.69, 2.72, 16.16], [-4.03, 2.18, 16.93], [-4.03, 0.53, 16.93], [-4.04, 0.01, 18.49], [-4.04, 2.72, 18.49], [-5.37, 2.17, 19.23], [-5.39, 0.54, 19.27], [-2.72, 0.01, 20.85], [-2.68, 2.72, 20.82], [-4.03, 2.09, 21.51], [-4.04, 0.56, 21.5], [-0.0, 4.23, 7.12], [-0.0, 2.74, 6.89], [-1.35, 2.2, 7.53], [-1.35, 0.54, 7.59], [-1.34, 4.35, 9.22], [-1.35, 2.72, 9.19], [-0.0, 2.19, 9.94], [-0.0, 0.54, 9.94], [-0.0, 4.37, 11.5], [-0.0, 2.72, 11.5], [-1.34, 2.18, 12.28], [-1.34, 0.53, 12.28], [-1.34, 4.37, 13.83], [-1.34, 2.72, 13.83], [-0.0, 2.18, 14.6], [-0.0, 0.53, 14.6], [-0.0, 4.37, 16.16], [-0.0, 2.72, 16.16], [-1.34, 2.18, 16.93], [-1.34, 0.53, 16.93], [-1.34, 0.01, 18.48], [-1.34, 2.72, 18.5], [-2.7, 2.17, 19.22], [-2.68, 0.54, 19.25], [-18.79, 0.01, 20.89], [-18.8, 2.73, 20.88], [-1.34, 2.07, 21.28], [-1.35, 0.57, 21.6], [-16.13, 4.23, 7.12], [-16.13, 2.74, 6.89], [-17.48, 2.2, 7.53], [-17.48, 0.54, 7.59], [-17.48, 4.35, 9.22], [-17.48, 2.72, 9.19], [-16.13, 2.19, 9.94], [-16.13, 0.54, 9.94], [-16.13, 4.37, 11.5], [-16.13, 2.72, 11.5], [-17.48, 2.18, 12.28], [-17.48, 0.53, 12.28], [-17.48, 4.37, 13.83], [-17.48, 2.72, 13.83], [-16.13, 2.18, 14.6], [-16.13, 0.53, 14.6], [-16.13, 4.37, 16.16], [-16.13, 2.72, 16.16], [-17.48, 2.18, 16.93], [-17.48, 0.53, 16.93], [-17.48, 0.01, 18.48], [-17.48, 2.72, 18.49], [-18.81, 2.17, 19.22], [-0.01, 0.54, 19.27], [-16.15, 0.01, 20.85], [-16.12, 2.73, 20.78], [-17.43, 2.09, 21.48], [-17.46, 0.56, 21.52], [-17.84, 2.59, 43.49], [-0.16, 0.41, 44.31], [-1.64, 0.41, 41.92], [-15.95, 2.59, 41.72], [-17.43, 2.58, 39.55], [-0.08, 0.4, 39.55], [-1.74, 0.4, 37.3], [-16.02, 2.58, 37.3], [-17.43, 2.58, 35.06], [-0.08, 0.4, 35.06], [-1.74, 0.4, 32.81], [-16.02, 2.58, 32.81], [-17.43, 2.58, 30.56], [-0.08, 0.4, 30.56], [-1.72, 0.41, 28.3], [-15.94, 2.59, 28.39], [-17.45, 2.58, 26.26], [-0.08, 0.41, 26.08], [-1.81, 0.44, 23.88], [-16.3, 2.6, 23.97], [-11.56, 2.59, 43.49], [-12.7, 0.41, 44.31], [-14.18, 0.41, 41.92], [-9.67, 2.59, 41.72], [-11.16, 2.58, 39.55], [-12.63, 0.4, 39.55], [-14.29, 0.4, 37.3], [-9.75, 2.58, 37.3], [-11.16, 2.58, 35.06], [-12.63, 0.4, 35.06], [-14.29, 0.4, 32.81], [-9.75, 2.58, 32.81], [-11.16, 2.58, 30.56], [-12.63, 0.4, 30.56], [-14.18, 0.4, 28.19], [-9.77, 2.59, 28.32], [-11.11, 2.57, 26.03], [-12.61, 0.4, 25.86], [-14.64, 0.41, 23.89], [-9.46, 2.63, 24.01], [-5.29, 2.59, 43.49], [-6.43, 0.41, 44.31], [-7.91, 0.41, 41.92], [-3.4, 2.59, 41.72], [-4.88, 2.58, 39.55], [-6.35, 0.4, 39.55], [-8.01, 0.4, 37.3], [-3.47, 2.58, 37.3], [-4.88, 2.58, 35.06], [-6.35, 0.4, 35.06], [-8.01, 0.4, 32.81], [-3.47, 2.58, 32.81], [-4.88, 2.58, 30.56], [-6.35, 0.4, 30.56], [-8.01, 0.4, 28.26], [-3.43, 2.59, 28.41], [-4.82, 2.59, 26.2], [-6.25, 0.41, 26.1], [-7.79, 0.44, 23.74], [-3.48, 2.63, 23.99]], "relaxed_positions_A": [[-13.44, 4.23, 7.12], [-13.44, 2.74, 6.89], [-14.79, 2.2, 7.53], [-14.79, 0.54, 7.59], [-14.79, 4.35, 9.22], [-14.79, 2.72, 9.19], [-13.44, 2.19, 9.94], [-13.44, 0.54, 9.94], [-13.44, 4.37, 11.5], [-13.44, 2.72, 11.5], [-14.79, 2.18, 12.28], [-14.79, 0.53, 12.28], [-14.79, 4.37, 13.83], [-14.79, 2.72, 13.83], [-13.44, 2.18, 14.6], [-13.44, 0.53, 14.6], [-13.44, 4.37, 16.16], [-13.44, 2.72, 16.16], [-14.79, 2.18, 16.93], [-14.79, 0.53, 16.93], [-14.79, 0.01, 18.49], [-14.79, 2.72, 18.48], [-16.14, 2.17, 19.22], [-16.12, 0.54, 19.24], [-13.42, 0.01, 20.88], [-13.44, 2.72, 20.86], [-14.8, 2.08, 21.35], [-14.77, 0.56, 21.56], [-10.76, 4.23, 7.12], [-10.76, 2.74, 6.89], [-12.1, 2.2, 7.53], [-12.1, 0.54, 7.59], [-12.1, 4.35, 9.22], [-12.1, 2.72, 9.19], [-10.76, 2.19, 9.94], [-10.75, 0.54, 9.94], [-10.75, 4.37, 11.5], [-10.75, 2.72, 11.5], [-12.1, 2.18, 12.28], [-12.1, 0.53, 12.28], [-12.1, 4.37, 13.83], [-12.1, 2.72, 13.83], [-10.75, 2.18, 14.6], [-10.75, 0.53, 14.6], [-10.75, 4.37, 16.16], [-10.75, 2.72, 16.16], [-12.1, 2.18, 16.93], [-12.1, 0.53, 16.93], [-12.1, 0.01, 18.49], [-12.1, 2.72, 18.48], [-13.44, 2.17, 19.22], [-13.45, 0.54, 19.25], [-10.76, 0.01, 20.89], [-10.77, 2.72, 20.81], [-12.08, 2.05, 21.34], [-12.1, 0.56, 21.55], [-8.07, 4.23, 7.12], [-8.07, 2.74, 6.89], [-9.41, 2.2, 7.53], [-9.41, 0.54, 7.59], [-9.41, 4.35, 9.22], [-9.41, 2.72, 9.19], [-8.07, 2.19, 9.94], [-8.07, 0.54, 9.94], [-8.07, 4.37, 11.5], [-8.07, 2.72, 11.5], [-9.41, 2.18, 12.28], [-9.41, 0.53, 12.28], [-9.41, 4.37, 13.83], [-9.41, 2.72, 13.83], [-8.07, 2.18, 14.6], [-8.07, 0.53, 14.6], [-8.07, 4.37, 16.16], [-8.07, 2.72, 16.16], [-9.41, 2.18, 16.93], [-9.41, 0.53, 16.93], [-9.42, 0.01, 18.5], [-9.41, 2.72, 18.48], [-10.75, 2.17, 19.23], [-10.76, 0.54, 19.23], [-8.09, 0.01, 20.85], [-8.07, 2.72, 20.83], [-9.45, 2.09, 21.49], [-9.41, 0.56, 21.47], [-5.38, 4.23, 7.12], [-5.38, 2.74, 6.89], [-6.72, 2.2, 7.53], [-6.72, 0.54, 7.59], [-6.72, 4.35, 9.22], [-6.72, 2.72, 9.19], [-5.38, 2.19, 9.94], [-5.38, 0.54, 9.94], [-5.38, 4.37, 11.5], [-5.38, 2.72, 11.5], [-6.72, 2.18, 12.28], [-6.72, 0.53, 12.28], [-6.72, 4.37, 13.83], [-6.72, 2.72, 13.83], [-5.38, 2.18, 14.6], [-5.38, 0.53, 14.6], [-5.38, 4.37, 16.16], [-5.38, 2.72, 16.16], [-6.72, 2.18, 16.93], [-6.72, 0.53, 16.93], [-6.72, 0.0, 18.49], [-6.72, 2.72, 18.49], [-8.08, 2.17, 19.23], [-8.06, 0.54, 19.24], [-5.38, 0.01, 20.93], [-5.39, 2.72, 20.86], [-6.74, 2.06, 21.33], [-6.76, 0.57, 21.63], [-2.69, 4.23, 7.12], [-2.69, 2.74, 6.89], [-4.03, 2.2, 7.53], [-4.04, 0.54, 7.59], [-4.03, 4.35, 9.22], [-4.03, 2.72, 9.19], [-2.69, 2.19, 9.94], [-2.69, 0.54, 9.94], [-2.69, 4.37, 11.5], [-2.69, 2.72, 11.5], [-4.03, 2.18, 12.28], [-4.03, 0.53, 12.28], [-4.03, 4.37, 13.83], [-4.03, 2.72, 13.83], [-2.69, 2.18, 14.6], [-2.69, 0.53, 14.6], [-2.69, 4.37, 16.16], [-2.69, 2.72, 16.16], [-4.03, 2.18, 16.93], [-4.03, 0.53, 16.93], [-4.04, 0.01, 18.51], [-4.04, 2.72, 18.49], [-5.37, 2.17, 19.25], [-5.39, 0.54, 19.27], [-2.71, 0.01, 20.87], [-2.68, 2.72, 20.82], [-4.03, 2.09, 21.52], [-4.04, 0.56, 21.5], [-0.0, 4.23, 7.12], [-0.0, 2.74, 6.89], [-1.35, 2.2, 7.53], [-1.35, 0.54, 7.59], [-1.34, 4.35, 9.22], [-1.35, 2.72, 9.19], [-0.0, 2.19, 9.94], [0.0, 0.54, 9.94], [0.0, 4.37, 11.5], [0.0, 2.72, 11.5], [-1.34, 2.18, 12.28], [-1.34, 0.53, 12.28], [-1.34, 4.37, 13.83], [-1.34, 2.72, 13.83], [0.0, 2.18, 14.6], [0.0, 0.53, 14.6], [0.0, 4.37, 16.16], [0.0, 2.72, 16.16], [-1.34, 2.18, 16.93], [-1.34, 0.53, 16.93], [-1.34, 0.01, 18.5], [-1.34, 2.72, 18.49], [-2.7, 2.17, 19.24], [-2.68, 0.54, 19.25], [-18.8, 0.01, 20.91], [-18.81, 2.72, 20.88], [-1.35, 2.07, 21.33], [-1.35, 0.57, 21.61], [-16.13, 4.23, 7.12], [-16.13, 2.74, 6.89], [-17.48, 2.2, 7.53], [-17.48, 0.54, 7.59], [-17.48, 4.35, 9.22], [-17.48, 2.72, 9.19], [-16.13, 2.19, 9.94], [-16.13, 0.54, 9.94], [-16.13, 4.37, 11.5], [-16.13, 2.72, 11.5], [-17.48, 2.18, 12.28], [-17.48, 0.53, 12.28], [-17.48, 4.37, 13.83], [-17.48, 2.72, 13.83], [-16.13, 2.18, 14.6], [-16.13, 0.53, 14.6], [-16.13, 4.37, 16.16], [-16.13, 2.72, 16.16], [-17.48, 2.18, 16.93], [-17.48, 0.53, 16.93], [-17.48, 0.01, 18.5], [-17.48, 2.72, 18.49], [-18.81, 2.17, 19.24], [-0.01, 0.54, 19.27], [-16.14, 0.01, 20.88], [-16.12, 2.72, 20.79], [-17.44, 2.08, 21.49], [-17.47, 0.56, 21.52], [-17.82, 2.61, 43.57], [-0.14, 0.42, 44.39], [-1.62, 0.42, 42.01], [-15.93, 2.6, 41.81], [-17.41, 2.59, 39.64], [-0.06, 0.41, 39.64], [-1.72, 0.41, 37.39], [-16.0, 2.59, 37.39], [-17.41, 2.59, 35.14], [-0.06, 0.41, 35.14], [-1.72, 0.41, 32.9], [-16.0, 2.59, 32.89], [-17.41, 2.59, 30.65], [-0.06, 0.41, 30.65], [-1.7, 0.42, 28.4], [-15.91, 2.6, 28.47], [-17.43, 2.59, 26.36], [-0.06, 0.41, 26.16], [-1.8, 0.44, 23.98], [-16.31, 2.61, 24.0], [-11.55, 2.61, 43.57], [-12.69, 0.42, 44.39], [-14.17, 0.42, 42.01], [-9.66, 2.6, 41.81], [-11.14, 2.59, 39.64], [-12.61, 0.41, 39.64], [-14.27, 0.41, 37.39], [-9.73, 2.59, 37.39], [-11.14, 2.59, 35.14], [-12.61, 0.41, 35.14], [-14.27, 0.41, 32.9], [-9.73, 2.59, 32.89], [-11.14, 2.59, 30.65], [-12.61, 0.41, 30.65], [-14.15, 0.41, 28.29], [-9.74, 2.6, 28.39], [-11.09, 2.58, 26.12], [-12.59, 0.4, 25.93], [-14.64, 0.42, 23.99], [-9.5, 2.65, 24.03], [-5.27, 2.61, 43.57], [-6.41, 0.42, 44.39], [-7.89, 0.42, 42.01], [-3.38, 2.6, 41.81], [-4.87, 2.59, 39.64], [-6.33, 0.41, 39.64], [-8.0, 0.41, 37.39], [-3.46, 2.59, 37.39], [-4.87, 2.59, 35.14], [-6.33, 0.41, 35.14], [-8.0, 0.41, 32.9], [-3.46, 2.59, 32.89], [-4.87, 2.59, 30.65], [-6.33, 0.41, 30.65], [-7.99, 0.41, 28.36], [-3.4, 2.6, 28.49], [-4.78, 2.59, 26.29], [-6.22, 0.41, 26.18], [-7.82, 0.45, 23.89], [-3.48, 2.63, 24.02]], "largest_force_eV_per_A": 0.076}, "run_times": ["structure search with the learned potential PET-MAD and D3 (256 atoms): 603 s on 16 vCPUs (Intel Xeon).", "r²SCAN+rVV10 potentials and edges of a bulk crystal in our DFT code, 2 runs (4 atoms): 3 to 5 s each on 16 vCPUs (AMD EPYC).", "HSE06 band edges of a bulk crystal in our DFT code, 2 runs (4 atoms): 4 to 8 s each on 16 vCPUs (AMD EPYC).", "r²SCAN+rVV10 relaxation of a slab in our DFT code, 5 runs (60 to 256 atoms): 42 to 1,270 s each on 16 vCPUs (AMD EPYC).", "r²SCAN+rVV10 single point of a slab in our DFT code, 5 runs (60 to 256 atoms): 53 to 445 s each on 16 vCPUs (AMD EPYC, Intel Xeon)."]}